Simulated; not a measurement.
{"formula": "Ra3GaN3", "space_group": "P6_3/m", "property": "orbital make-up of the electronic states", "method": {"name": "r²SCAN+rVV10, with Löwdin's projections of the states", "program": "our DFT code", "known_error": "In our tests on 61 crystals, our DFT code and VASP agreed within 0.05 eV on a centre and 1 point on a share nine times in ten, but another choice of orbitals often changes a share by 10 to 60% of itself, and typically moves a centre by 0.1 eV, or by 0.3 for an early metal's d and 0.7 for a metal's p."}, "notes": ["Our DFT code projects the states on free atoms' orbitals, made orthogonal by Löwdin's method, and our own script averages over energy, so counts and shares are approximate.", "A shell's centre is the mean energy of the middle 80% of its filled states, over all its element's atoms, and its marks are the means around their 10% and 90% points. Its count includes its share of the bonds, so a formally empty shell has one too.", "What a shell has below the lowest energy that is counted, as in the 2s bands of N, O and F, is left out, so its count can be short.", "Energies are from the Fermi level, and states are counted down to −12 eV, or −17 for Ga 4s. A shell may have gaps between its marks, so its centre is a mean and needn't be a level. Weight in a distant band can pull a mark far out, and the centre too.", "Densities of states are of both spins, and are converged to about 5%, except beside narrow peaks and in dips. Those at the Fermi level are averaged over about 0.1 eV, so beside a steep edge they take in its tail.", "The rest of the states lies in shells that aren't named, such as most elements' outer s, or in no orbital, as between the atoms. Most metals' empty p shells aren't projected on, so their neighbours' counts and shares take in part of that weight.", "The empty d shell of Ra is projected on for the shares, and not for the counts.", "The d shell of Ra is wide enough to take in part of the neighbours' states, so its weight at the Fermi level can be too high.", "The values leave out spin–orbit coupling.", "The remaining notes are on the crystal's structure and ground state.", "Nearly all the compounds of Ra from which the hull is built are copies of like elements' compounds, so a missing competing phase is likelier than usual."], "caution": "Some of these results are doubtful; see the notes after them.", "values": {"filled_shells": {"Ga 4s": {"electrons_per_atom": 1.0, "centre_eV": -7.56, "lower_mark_eV": -14.9, "upper_mark_eV": -4.5}, "Ga 4p": {"electrons_per_atom": 1.3, "centre_eV": -2.44, "lower_mark_eV": -8.4, "upper_mark_eV": -1.6}, "N 2p": {"electrons_per_atom": 4.6, "centre_eV": -1.31, "lower_mark_eV": -3.8, "upper_mark_eV": -0.3}}, "states_at_the_fermi_level_per_eV_per_atom": 0.023, "mean_states_per_eV_per_atom_in_ranges_from_the_fermi_level": {"−1.5 to 0 eV": 0.95, "−0.3 to 0 eV": 0.51, "0 to 0.3 eV": 0.006, "0 to 1.5 eV": 0.087}, "shares_at_the_fermi_level_percent": {"N 2p": 85, "Ra 6d": 7, "the rest": 8}, "states_at_the_fermi_level_per_eV_per_atom_of_its_element": {"Ra 6d": 0.003, "Ga 4s": 0.0, "Ga 4p": 0.0, "N 2p": 0.045}}, "structure": {"cell": {"a": 8.234, "c": 5.846}, "sites": [["Ra", "6h", 0.3593, 0.0675, 0.25], ["Ga", "2c", "1/3", "2/3", 0.25], ["N", "6h", 0.1119, 0.6854, 0.25]], "relaxed_in": "r²SCAN+rVV10", "starting_structure": "a guess, made by putting other elements into another crystal's structure, with its cell estimated from like compounds, by learned potentials and a fit to DFT's volumes"}, "ground_state": {"method": "r²SCAN+rVV10", "program": "our DFT code", "energy_above_hull_meV_per_atom": 0, "magnetic_order": "none"}, "notes_on_the_results": {"notes": ["Averaged over about 0.1 eV, the curve that gives the ranges' means has 0.131 at its own Fermi level, so the figures at the Fermi level depend much on how the states are smeared and sampled.", "Within 1.5 eV of the Fermi level the density of states, per eV and atom and averaged over about 0.1 eV, is highest (1.81) at −0.80 eV. It stays above half of that from −1.03 to −0.28 eV. Within 1.5 eV of the Fermi level it is lowest (0.008) at +0.20 eV.", "The remaining notes are on the crystal's structure and ground state.", "The ground state's bands, in r²SCAN+rVV10, touch or overlap only slightly, and that functional can close a real gap."]}, "run_times": {"this_property": ["Our DFT code, r²SCAN+rVV10 single point with density of states, 2 runs (14 atoms, 150 k-points, 891-point k-mesh for the density of states): 59 to 63 s each on 16 vCPUs (Intel Xeon).", "Of these, the runs added for the analysis of the shells (methods run: r²SCAN+rVV10) used 17 vCPU-minutes.", "Of these, the runs added for the analysis of the Fermi level (methods run: r²SCAN+rVV10) used 16 vCPU-minutes.", "A calculation may also rest on runs that weren't added for it."]}}